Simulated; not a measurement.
{"formula": "MgMnAl9", "space_group": "P6_3/mmc", "property": "magnetic ordering temperature, exchange couplings and magnons", "method": {"name": "r²SCAN linear response, with a classical Monte Carlo", "program": "The DFT code and UppASD 6.0.2"}, "notes": ["The spins are turned slightly, with all the electrons free to relax, and the energy is mapped on E = −Σ J e·e over pairs of unit vectors, so a positive J favours parallel spins.", "The model leaves out anisotropy, which can hold a collinear order against a small gain.", "The Curie–Weiss temperature is much rougher than an ordering temperature, and can have the wrong sign where couplings compete.", "A coupling's neighbours are the number of such pairs that an atom of its first site has, on average.", "The remaining notes are on the crystal's structure and ground state.", "r²SCAN can give a metal moments that are too large, or that the real one lacks, and can choose the wrong order."], "caution": "Some of these results are doubtful; see the notes after them.", "structure": {"cell": {"a": 7.442, "c": 8.04}, "sites": [["Mg", "2b", 0, 0, 0.25], ["Mn", "2c", "1/3", "2/3", 0.25], ["Al", "6h", 0.5303, 0.0606, 0.25], ["Al", "12k", 0.2045, 0.409, 0.0273]], "relaxed_in": "r²SCAN", "starting_structure": "a guess, made by putting other elements into a known structure and scaling its cell"}, "values": {"curie_temperature_K": null, "mean_field_temperature_K": null, "curie_weiss_temperature_K": 144, "model_keeps_the_order": false, "magnon_bandwidth_meV": null, "mean_spins_with_what_they_induce_μB": {"Mn": 1.93}, "chief_couplings": [{"pair": "Mn–Mn", "distance_Å": 5.88, "neighbours": 3, "J_meV": 16.6}, {"pair": "Mn–Mn", "distance_Å": 5.88, "neighbours": 3, "J_meV": -11.2}, {"pair": "Mn–Mn", "distance_Å": 7.44, "neighbours": 6, "J_meV": -4.8}, {"pair": "Mn–Mn", "distance_Å": 8.04, "neighbours": 2, "J_meV": 18.6}, {"pair": "Mn–Mn", "distance_Å": 9.49, "neighbours": 3, "J_meV": -1.2}, {"pair": "Mn–Mn", "distance_Å": 9.49, "neighbours": 3, "J_meV": 0.9}, {"pair": "Mn–Mn", "distance_Å": 12.06, "neighbours": 6, "J_meV": 3.4}, {"pair": "Mn–Mn", "distance_Å": 12.06, "neighbours": 6, "J_meV": 0.2}, {"pair": "Mn–Mn", "distance_Å": 12.8, "neighbours": 3, "J_meV": -2.3}, {"pair": "Mn–Mn", "distance_Å": 12.8, "neighbours": 3, "J_meV": -1.4}, {"pair": "Mn–Mn", "distance_Å": 12.89, "neighbours": 6, "J_meV": 1.8}]}, "ground_state": {"method": "r²SCAN", "program": "dft", "energy_above_hull_meV_per_atom": 149, "magnetic_order": "ferromagnetic", "kind_of_order_is_decided_in_this_method": false}, "notes_on_the_results": {"notes": ["In this calculation it is a metal.", "All of one atom's couplings add up to: Mn +37.4 meV. The model fades them out between 12 and 24 Å, and each sum is of the faded ones, though the chief couplings are given whole. Pairs that the crystal's symmetry relates have different couplings in this order, which no Heisenberg model on a rigid lattice would give. One cause may be that the order strains the cell, so that the pairs' lengths differ from those listed by up to 0.10 Å. The couplings are therefore averaged, and then add up to: Mn +37.4 meV.", "Cooled in UppASD, the model ends in a spiral with a period of about 11 Å, 13 meV per spin below this order. That gain is 40.3% of the cooled state's energy. In that state the Mn–Mn pairs at 7.44 Å that are parallel in this order have a mean cosine of −0.48, and the Mn–Mn pairs at 12.06 Å that are parallel in this order have a mean cosine of +0.08. That is for the averaged couplings. With those that were calculated, a small turn lowers this order's energy markedly, so a canted state or another order may lie lower.", "In a classical Monte Carlo (UppASD) the cooled state orders at 146 K, against 239 K in mean field. Since that state isn't the collinear order that was calculated, neither of its temperatures is given as a value. Couplings from small turns may not hold so far from the calculated order, so they suggest only that turning some spins would lower it.", "The response is on a k-mesh of 144 points, with a smearing of 0.1 eV.", "A metal's distant couplings converge slowly. In our test on 142 metals of up to 16 atoms, by the force theorem, a k-mesh 1.5 times as fine, with the couplings faded out by 36 Å, changed the mean-field temperature by a median 1%. It changed those stiffnesses and magnon speeds that we would give as values by a median 3%, and one in ten by over 14%, and it reversed the order's stability against small turns in 9 of the metals.", "The remaining notes are on the crystal's structure and ground state.", "The magnetic order is undecided, since an order that lay near or below parallel spins in rougher runs has no final run on this structure.", "A distortion to a lower symmetry shifts atoms by up to 0.05 Å, which is averaged out in the structure that is given."]}, "run_times": {"this_property": ["r²SCAN single point (44 atoms, 36 k-points, spin-polarised, light settings): 7 s on 16 vCPUs (AMD EPYC).", "r²SCAN single point with exchange couplings (44 atoms, 144 k-points, spin-polarised): 7.9 min on 60 vCPUs (Intel Xeon).", "UppASD, classical Heisenberg Monte Carlo temperature scan with the model's ground state (4 spins and 596 couplings per cell, supercells of some thousands of spins): 4.2 min on 2 vCPUs (AMD EPYC).", "Together these used 8.0 vCPU-hours."]}}